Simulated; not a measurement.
{"material": "I4₁/amd HfSiO₄(100) on Pnma SrZnO₂(001)", "family": "junctions of semiconductors and insulators", "design": {"substrate": "SrZnO2", "film": "HfSiO4", "fit": 1}, "method": "One abrupt interface between two stoichiometric slabs in vacuum, at 0 K, with the film strained to the substrate. Indices are on the axes of each space group's standard setting. Each crystal was relaxed beforehand in r²SCAN+rVV10 in VASP. The learned potential PET-MAD ranked its faces and endings, and with D3 chose the arrangement, and but for magnetic metals and some other magnets set the film's thinning and inner displacements and each slab's far face, which DFT holds as they are. r²SCAN+rVV10 in our DFT code (PAW, 480 eV, dipole correction) relaxed up to 6 Å on each side of the interface, and the same atoms of each slab alone, for up to three pairs of endings. The values are those of the pair with the highest work of separation less the cost of its two cuts, which is the potential's less what the bare slabs gain in DFT. Band edges are those of the unstrained bulk crystals in HSE06, plus any spin–orbit shift from r²SCAN in VASP, lined up by the atoms' potentials in each slab's middle, and followed to the interface along any field there.", "check_against_measurements": {"summary": "The valence offsets were compared with published measurements on 103 pairs, whatever face was measured, and the conduction offsets on 40, many of them derived from measured gaps. They were 0.91 and 0.93 eV off (root mean square). Half of the valence offsets were within 0.38 eV, but 19 missed by over 1 eV, and the worst by 3.9 eV. Sorted afterwards, those with a face that is said to be made neutral by a partly filled plane, or with a warning of a field, did no better than predicting no change, and those with a gap of over 6 eV were about 1.2 eV off. The work and the dipole are unchecked. About a fifth of the library was added after this comparison: most of its magnets, ordered alloys and semimetals, every crystal of over 24 atoms, and those with Pr, Nd or a noble gas.", "properties": {"valence offset": {"bar": "missed, with a mean error in a change of 0.92 eV, against a bar of 0.35 and 1.76 for predicting no change", "least_change_taken_as_resolved": "0.95 eV"}, "conduction offset": {"bar": "missed, with a mean error in a change of 0.70 eV, against a bar of 0.35 and 1.42 for predicting no change", "least_change_taken_as_resolved": "0.95 eV"}}}, "warnings": ["Nothing tests how far the two crystals would react in time, or whether this interface could be grown. Other faces, endings or oxygen contents can give very different values."], "substrate": {"formula": "SrZnO2", "space_group": "Pnma", "lattice_lengths_A": [5.791, 3.333, 11.318], "face": "(001)", "cells_in_the_ending": 1, "outer_planes_before_relaxing": "O, SrZn at 1.0 Å, O₂ at 2.4 Å", "on_the_relaxed_bare_face": "each element's outermost atom lies at a depth of 0.0 Å for O, 0.7 Å for Zn and 1.0 Å for Sr", "hse06_gap_eV": 3.86, "r2scan_rvv10_gap_without_spin_orbit_coupling_eV": 2.74, "spin_orbit_coupling_included": true, "bare_ionisation_energy_eV": 6.43, "bare_electron_affinity_eV": 2.57}, "film": {"formula": "HfSiO4", "space_group": "I4_1/amd", "lattice_lengths_A": [6.557, 6.557, 5.963], "face": "(100)", "cells_in_the_ending": 1, "outer_planes_before_relaxing": "O₂, Hf₂Si₂O₄ at 1.2 Å, O₂ at 2.4 Å", "on_the_relaxed_bare_face": "each element's outermost atom lies at a depth of 0.0 Å for O, 1.1 Å for Si and 1.2 Å for Hf", "note": "The lattice lengths are the unstrained crystal's, and the bare levels the strained film's.", "hse06_gap_eV": 7.29, "r2scan_rvv10_gap_without_spin_orbit_coupling_eV": 6.06, "spin_orbit_coupling_included": true, "bare_ionisation_energy_eV": 9.21, "bare_electron_affinity_eV": 1.92}, "fit": "1 cell of HfSiO₄(100) on 2 of SrZnO₂(001), with [001] along [100], in 38.6 Å² and 136 atoms; the film is strained by +1.7% and −2.9% in the plane and +0.9% along its normal", "values": {"valence_offset_eV": -0.07, "conduction_offset_eV": 3.37, "work_of_separation_J_per_m2": 2.2, "shortest_distance_across_A": 2.22, "interface_dipole_eV": 2.72, "alignment": "between types I and II, as the two valence edges are nearly level"}, "standard_errors": {}, "definitions": {"valence_offset_eV": "The film's valence edge less the substrate's.", "conduction_offset_eV": "The film's conduction edge less the substrate's.", "work_of_separation_J_per_m2": "The energy to part the interface into two relaxed slabs, with the film still strained.", "shortest_distance_across_A": "The shortest distance between an atom of the substrate and one of the film.", "interface_dipole_eV": "How far joining raises the film's levels against the substrate's, from where a common vacuum level puts them."}, "search": ["the learned potential PET-MAD, with D3's dispersion, relaxed 32 placings, and has a work of separation of 2.24 J/m² for this one", "SrZnO₂ ends, before relaxing and in one cell of its face, in O, SrZn at 1.0 Å, O₂ at 2.4 Å", "HfSiO₄ ends, before relaxing and in one cell of its face, in O₂, Hf₂Si₂O₄ at 1.2 Å, O₂ at 2.4 Å"], "other_endings": [], "bonding": "shortest distance across 2.22 Å (Hf–O, the film's atom first); contacts within 1.17 times their covalent radii and 0.7 Å of both atoms' shortest: Hf–O 5.2 per nm² at 2.22–2.26 Å, O–Sr 5.2 per nm² at 2.27–2.33 Å", "structure": {"cell_A": [[0.0, 5.791, 0.0], [-6.666, 0.0, 0.0], [0.0, 0.0, 56.0]], "symbols": "O Zn Sr O O Sr Zn O O Zn Sr O O Sr Zn O O Zn Sr O O Sr Zn O O Zn Sr O O Sr Zn O O Zn Sr O O Sr Zn O O Zn Sr O O Sr Zn O O Zn Sr O O Sr Zn O O Zn Sr O O Sr Zn O O O Hf Hf Si Si O O O O O O O O Hf Hf Si Si O O O O O O O O Hf Hf Si Si O O O O O O O O Hf Hf Si Si O O O O O O O O Hf Hf Si Si O O O O O O O O Hf Hf Si Si O O O O O O", "substrate_atoms": 64, "positions_from_the_learned_potential_A": [[-0.83, 4.41, 7.32], [-2.5, 3.94, 8.02], [-0.83, 0.88, 8.28], [-2.5, 2.44, 9.32], [-2.5, 5.42, 9.65], [-0.83, 3.9, 10.76], [-2.5, 1.1, 10.88], [-0.83, 1.49, 11.86], [-2.5, 4.29, 12.75], [-0.83, 4.61, 13.76], [-2.5, 1.78, 13.78], [-0.83, 0.29, 15.03], [-0.83, 3.19, 15.21], [-2.5, 4.68, 16.46], [-0.83, 1.71, 16.48], [-2.5, 1.39, 17.49], [-0.83, 4.4, 18.41], [-2.5, 4.08, 19.42], [-0.83, 1.11, 19.44], [-2.5, 2.61, 20.69], [-2.5, 5.5, 20.87], [-0.83, 4.01, 22.12], [-2.5, 1.18, 22.13], [-0.83, 1.5, 23.15], [-2.5, 4.32, 24.09], [-0.81, 4.7, 25.04], [-2.5, 1.88, 25.11], [-0.82, 0.39, 26.29], [-0.82, 3.26, 26.56], [-2.5, 4.82, 27.51], [-0.85, 1.82, 27.91], [-2.5, 1.24, 28.75], [-4.17, 4.41, 7.32], [-5.83, 3.94, 8.02], [-4.17, 0.88, 8.28], [-5.83, 2.44, 9.32], [-5.83, 5.42, 9.65], [-4.17, 3.9, 10.76], [-5.83, 1.1, 10.88], [-4.16, 1.49, 11.86], [-5.83, 4.29, 12.75], [-4.17, 4.61, 13.76], [-5.83, 1.78, 13.78], [-4.17, 0.29, 15.03], [-4.17, 3.19, 15.21], [-5.83, 4.68, 16.46], [-4.17, 1.71, 16.48], [-5.83, 1.39, 17.49], [-4.17, 4.4, 18.41], [-5.83, 4.08, 19.42], [-4.17, 1.11, 19.44], [-5.83, 2.61, 20.69], [-5.83, 5.5, 20.87], [-4.17, 4.01, 22.12], [-5.83, 1.18, 22.13], [-4.17, 1.5, 23.15], [-5.83, 4.31, 24.05], [-4.19, 4.7, 25.04], [-5.83, 1.88, 25.12], [-4.19, 0.39, 26.29], [-4.18, 3.26, 26.56], [-5.83, 4.85, 27.64], [-4.15, 1.82, 27.91], [-5.83, 1.41, 28.77], [-2.5, 0.78, 48.68], [-5.84, 1.8, 48.68], [-5.84, 3.42, 47.42], [-2.5, 4.96, 47.42], [-2.51, 1.97, 47.6], [-5.84, 0.61, 47.6], [-3.7, 3.09, 47.61], [-4.64, 5.28, 47.6], [-1.31, 3.09, 47.61], [-0.37, 5.28, 47.6], [-5.84, 1.56, 46.25], [-2.51, 1.02, 46.25], [-5.84, 3.85, 45.38], [-2.51, 4.53, 45.38], [-2.51, 0.59, 44.18], [-5.84, 2.0, 44.17], [-5.84, 4.91, 44.16], [-2.5, 3.46, 44.16], [-0.4, 0.16, 44.17], [-1.27, 2.42, 44.17], [-4.6, 0.15, 44.16], [-3.74, 2.43, 44.16], [-2.48, 4.51, 42.94], [-5.86, 3.87, 42.94], [-2.53, 0.97, 42.09], [-5.81, 1.61, 42.09], [-5.83, 3.46, 40.86], [-2.51, 4.91, 40.86], [-2.5, 2.02, 40.86], [-5.84, 0.57, 40.86], [-3.72, 3.07, 40.86], [-4.62, 5.31, 40.86], [-1.26, 3.05, 40.86], [-0.42, 5.32, 40.86], [-5.82, 1.61, 39.63], [-2.53, 0.97, 39.63], [-5.86, 3.87, 38.78], [-2.48, 4.51, 38.78], [-2.5, 0.57, 37.55], [-5.84, 2.02, 37.55], [-5.83, 4.92, 37.55], [-2.51, 3.46, 37.55], [-0.39, 0.17, 37.55], [-1.29, 2.42, 37.55], [-4.59, 0.16, 37.55], [-3.75, 2.42, 37.55], [-2.48, 4.51, 36.32], [-5.86, 3.87, 36.32], [-2.53, 0.97, 35.47], [-5.81, 1.61, 35.47], [-5.84, 3.46, 34.25], [-2.5, 4.92, 34.25], [-2.51, 2.02, 34.24], [-5.83, 0.57, 34.24], [-3.74, 3.06, 34.24], [-4.61, 5.31, 34.25], [-1.27, 3.05, 34.25], [-0.4, 5.32, 34.25], [-5.84, 1.6, 33.01], [-2.51, 0.98, 33.0], [-5.84, 3.87, 32.19], [-2.5, 4.51, 32.19], [-2.5, 0.59, 30.9], [-5.84, 2.01, 30.9], [-5.84, 4.9, 30.97], [-2.5, 3.48, 30.96], [-0.41, 0.16, 30.91], [-1.27, 2.43, 30.93], [-4.6, 0.16, 30.92], [-3.74, 2.43, 30.93], [-2.51, 4.54, 29.76], [-5.84, 3.85, 29.75]], "relaxed_positions_A": [[-0.83, 4.41, 7.32], [-2.5, 3.94, 8.02], [-0.83, 0.88, 8.28], [-2.5, 2.44, 9.32], [-2.5, 5.42, 9.65], [-0.83, 3.9, 10.76], [-2.5, 1.1, 10.88], [-0.83, 1.49, 11.86], [-2.5, 4.29, 12.75], [-0.83, 4.61, 13.76], [-2.5, 1.78, 13.78], [-0.83, 0.29, 15.03], [-0.83, 3.19, 15.21], [-2.5, 4.68, 16.46], [-0.83, 1.71, 16.48], [-2.5, 1.39, 17.49], [-0.83, 4.4, 18.41], [-2.5, 4.08, 19.42], [-0.83, 1.11, 19.44], [-2.5, 2.61, 20.69], [-2.5, 5.5, 20.87], [-0.83, 4.01, 22.12], [-2.5, 1.18, 22.13], [-0.83, 1.5, 23.15], [-2.5, 4.31, 24.08], [-0.81, 4.69, 25.04], [-2.5, 1.86, 25.1], [-0.82, 0.38, 26.28], [-0.82, 3.25, 26.56], [-2.5, 4.81, 27.51], [-0.85, 1.81, 27.91], [-2.5, 1.24, 28.75], [-4.17, 4.41, 7.32], [-5.83, 3.94, 8.02], [-4.17, 0.88, 8.28], [-5.83, 2.44, 9.32], [-5.83, 5.42, 9.65], [-4.17, 3.9, 10.76], [-5.83, 1.1, 10.88], [-4.16, 1.49, 11.86], [-5.83, 4.29, 12.75], [-4.17, 4.61, 13.76], [-5.83, 1.78, 13.78], [-4.17, 0.29, 15.03], [-4.17, 3.19, 15.21], [-5.83, 4.68, 16.46], [-4.17, 1.71, 16.48], [-5.83, 1.39, 17.49], [-4.17, 4.4, 18.41], [-5.83, 4.08, 19.42], [-4.17, 1.11, 19.44], [-5.83, 2.61, 20.69], [-5.83, 5.5, 20.87], [-4.17, 4.01, 22.12], [-5.83, 1.18, 22.13], [-4.17, 1.5, 23.15], [-5.83, 4.3, 24.05], [-4.19, 4.69, 25.04], [-5.83, 1.87, 25.12], [-4.18, 0.38, 26.28], [-4.18, 3.25, 26.56], [-5.83, 4.84, 27.64], [-4.15, 1.81, 27.91], [-5.83, 1.39, 28.78], [-2.5, 0.78, 48.68], [-5.84, 1.79, 48.68], [-5.84, 3.41, 47.43], [-2.5, 4.95, 47.43], [-2.5, 1.96, 47.61], [-5.84, 0.6, 47.61], [-3.7, 3.08, 47.61], [-4.64, 5.28, 47.61], [-1.3, 3.08, 47.61], [-0.37, 5.28, 47.61], [-5.84, 1.55, 46.25], [-2.51, 1.01, 46.25], [-5.84, 3.84, 45.39], [-2.51, 4.52, 45.39], [-2.5, 0.58, 44.18], [-5.84, 1.99, 44.18], [-5.84, 4.9, 44.17], [-2.5, 3.46, 44.17], [-0.4, 0.16, 44.17], [-1.27, 2.41, 44.17], [-4.6, 0.15, 44.17], [-3.74, 2.42, 44.17], [-2.48, 4.5, 42.95], [-5.86, 3.86, 42.95], [-2.53, 0.97, 42.09], [-5.81, 1.6, 42.09], [-5.83, 3.46, 40.87], [-2.51, 4.91, 40.87], [-2.5, 2.01, 40.86], [-5.84, 0.56, 40.86], [-3.72, 3.06, 40.86], [-4.62, 5.3, 40.86], [-1.26, 3.05, 40.87], [-0.41, 5.31, 40.87], [-5.82, 1.6, 39.64], [-2.53, 0.97, 39.64], [-5.86, 3.86, 38.78], [-2.48, 4.5, 38.78], [-2.5, 0.56, 37.56], [-5.84, 2.01, 37.56], [-5.83, 4.91, 37.56], [-2.51, 3.45, 37.56], [-0.39, 0.16, 37.56], [-1.28, 2.41, 37.55], [-4.59, 0.15, 37.56], [-3.75, 2.42, 37.56], [-2.48, 4.5, 36.33], [-5.86, 3.86, 36.33], [-2.53, 0.97, 35.48], [-5.81, 1.6, 35.48], [-5.84, 3.45, 34.26], [-2.5, 4.91, 34.26], [-2.51, 2.01, 34.25], [-5.83, 0.56, 34.24], [-3.73, 3.06, 34.25], [-4.61, 5.3, 34.25], [-1.27, 3.05, 34.26], [-0.4, 5.31, 34.26], [-5.84, 1.6, 33.01], [-2.5, 0.97, 33.01], [-5.84, 3.86, 32.2], [-2.5, 4.5, 32.2], [-2.5, 0.58, 30.92], [-5.84, 2.01, 30.91], [-5.84, 4.9, 30.98], [-2.5, 3.47, 30.97], [-0.41, 0.16, 30.93], [-1.27, 2.42, 30.93], [-4.6, 0.16, 30.93], [-3.74, 2.42, 30.94], [-2.51, 4.54, 29.77], [-5.84, 3.84, 29.76]], "largest_force_eV_per_A": 0.079}, "run_times": ["structure search with the learned potential PET-MAD and D3 (136 atoms): 432 s on 16 vCPUs (AMD EPYC).", "r²SCAN+rVV10 potentials and edges of a bulk crystal in our DFT code, 2 runs (12 to 16 atoms): 7 to 10 s each on 16 vCPUs (AMD EPYC, Intel Xeon).", "HSE06 band edges of a bulk crystal in our DFT code, 2 runs (12 to 16 atoms): 8 to 29 s each on 16 vCPUs (AMD EPYC, Intel Xeon).", "r²SCAN+rVV10 relaxation of a slab in our DFT code, 3 runs (64 to 136 atoms): 98 to 769 s each on 16 vCPUs (AMD EPYC, Intel Xeon).", "r²SCAN+rVV10 single point of a slab in our DFT code, 3 runs (64 to 136 atoms): 33 to 212 s each on 16 vCPUs (AMD EPYC, Intel Xeon)."]}